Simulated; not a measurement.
{"series": "The 180° wall on (21-30), an IDB* with a kink every 2½ cells, whose step moves those kinks, in AlN, on its own relaxed lattice, with a defect at (0.333, 0.667, 0) and (−0.667, −0.333, 0) of the non-polar parent's cell, in a supercell of 216 sites", "what_changes": "the defect", "about": "These values are gathered from the members' own records, and the series may have further members that aren't given here. A pair of members is compared in the methods that have both. The methods disagree on it if two put it in opposite orders, each by more than any stated margin, and it's otherwise too close to tell if one is within that margin. Signs are counted likewise. A percentage is null where the mean size is within the margin. Agreement between methods doesn't show that they're right.", "quantities": [{"quantity": "the defect's binding energy to the wall, in eV", "methods_and_checks": ["Plane-wave PAW DFT at 0 K in the DFT code. The structures are r²SCAN+rVV10's, and the other methods are single points on those, scaled to their own lattices. No measured binding energy was found. In cells of 1.5 to 2.25 times the area, those of 54 cases in wurtzites changed on average by 7% of their mean size (one more took another form), three in PbTiO₃ by 27% and nine in HfO₂ by 23%."], "members": [{"member": "B in place of Al paired with Sc in place of Al, neutral", "r²SCAN+rVV10": 0.261, "r²SCAN": 0.267, "PBEsol": 0.24, "LDA": 0.239, "HSE06": 0.266}, {"member": "Mg in place of Al paired with Hf in place of Al, neutral", "r²SCAN+rVV10": 0.044, "r²SCAN": 0.039, "PBEsol": 0.062, "LDA": 0.065, "HSE06": 0.049}, {"member": "Sc in place of Al paired with Sc in place of Al, neutral", "r²SCAN+rVV10": 0.051, "r²SCAN": 0.044, "PBEsol": 0.065, "LDA": 0.07, "HSE06": 0.054}], "agreement": {"margin": 0.02, "all methods": {"on_each_member's_sign": {"agree": 3, "disagree": 0}, "on_each_pair's_order": {"agree": 2, "disagree": 0, "too_close_to_tell": 1}}, "r²SCAN against r²SCAN+rVV10": {"on_each_member's_sign": {"agree": 3, "disagree": 0}, "on_each_pair's_order": {"agree": 2, "disagree": 0, "too_close_to_tell": 1}, "mean_difference": -0.002, "mean_absolute_difference_as_percent_of_the_mean_size": 5.1, "mean_absolute_difference_in_changes_between_members_as_percent_of_their_mean_size": 6.0}, "PBEsol against r²SCAN+rVV10": {"on_each_member's_sign": {"agree": 3, "disagree": 0}, "on_each_pair's_order": {"agree": 2, "disagree": 0, "too_close_to_tell": 1}, "mean_difference": 0.00367, "mean_absolute_difference_as_percent_of_the_mean_size": 14.9, "mean_absolute_difference_in_changes_between_members_as_percent_of_their_mean_size": 18.0}, "LDA against r²SCAN+rVV10": {"on_each_member's_sign": {"agree": 3, "disagree": 0}, "on_each_pair's_order": {"agree": 2, "disagree": 0, "too_close_to_tell": 1}, "mean_difference": 0.006, "mean_absolute_difference_as_percent_of_the_mean_size": 17.4, "mean_absolute_difference_in_changes_between_members_as_percent_of_their_mean_size": 19.8}, "HSE06 against r²SCAN+rVV10": {"on_each_member's_sign": {"agree": 3, "disagree": 0}, "on_each_pair's_order": {"agree": 2, "disagree": 0, "too_close_to_tell": 1}, "mean_difference": 0.00433, "mean_absolute_difference_as_percent_of_the_mean_size": 3.7, "mean_absolute_difference_in_changes_between_members_as_percent_of_their_mean_size": 0.9}}}, {"quantity": "the highest climb to pass the defect, in the harder direction, less the clean wall's barrier, in eV", "methods_and_checks": ["Plane-wave PAW DFT at 0 K in the DFT code. The structures are r²SCAN+rVV10's, and the other methods are single points on those, scaled to their own lattices. These barriers are for a periodic cell, and none has been checked against a measurement. In AlN eight defects' effects on one changed by 100% of their mean size, on average, in a cell of twice the area."], "members": [{"member": "B in place of Al paired with Sc in place of Al, neutral", "r²SCAN+rVV10": 0.261, "r²SCAN": 0.267, "PBEsol": 0.24, "LDA": 0.239, "HSE06": 0.266}, {"member": "Mg in place of Al paired with Hf in place of Al, neutral", "r²SCAN+rVV10": 0.172, "r²SCAN": 0.173, "PBEsol": 0.182, "LDA": 0.176, "HSE06": 0.185}, {"member": "Sc in place of Al paired with Sc in place of Al, neutral", "r²SCAN+rVV10": 0.118, "r²SCAN": 0.116, "PBEsol": 0.083, "LDA": 0.089, "HSE06": 0.103}], "agreement": {"margin": 0.02, "all methods": {"on_each_member's_sign": {"agree": 3, "disagree": 0}, "on_each_pair's_order": {"agree": 3, "disagree": 0}}, "r²SCAN against r²SCAN+rVV10": {"on_each_member's_sign": {"agree": 3, "disagree": 0}, "on_each_pair's_order": {"agree": 3, "disagree": 0}, "mean_difference": 0.00167, "mean_absolute_difference_as_percent_of_the_mean_size": 1.6, "mean_absolute_difference_in_changes_between_members_as_percent_of_their_mean_size": 5.6}, "PBEsol against r²SCAN+rVV10": {"on_each_member's_sign": {"agree": 3, "disagree": 0}, "on_each_pair's_order": {"agree": 3, "disagree": 0}, "mean_difference": -0.0153, "mean_absolute_difference_as_percent_of_the_mean_size": 12.0, "mean_absolute_difference_in_changes_between_members_as_percent_of_their_mean_size": 31.5}, "LDA against r²SCAN+rVV10": {"on_each_member's_sign": {"agree": 3, "disagree": 0}, "on_each_pair's_order": {"agree": 3, "disagree": 0}, "mean_difference": -0.0157, "mean_absolute_difference_as_percent_of_the_mean_size": 10.0, "mean_absolute_difference_in_changes_between_members_as_percent_of_their_mean_size": 23.1}, "HSE06 against r²SCAN+rVV10": {"on_each_member's_sign": {"agree": 3, "disagree": 0}, "on_each_pair's_order": {"agree": 3, "disagree": 0}, "mean_difference": 0.001, "mean_absolute_difference_as_percent_of_the_mean_size": 6.0, "mean_absolute_difference_in_changes_between_members_as_percent_of_their_mean_size": 19.6}}}]}